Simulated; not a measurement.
{"series": "Defects on a site of Mg in rock-salt MgO, at the charge +1", "what_changes": "the guest", "about": "These values are gathered from the members' own records, and the series may have further members that aren't given here. A pair of members is compared in the methods that have both. The methods disagree on it if two put it in opposite orders, each by more than any stated margin, and it's otherwise too close to tell if one is within that margin. Signs are counted likewise. A percentage is null where the mean size is within the margin. Agreement between methods doesn't show that they're right.", "quantities": [{"quantity": "the relaxation volume with the Fermi level tied to the conduction band's edge, in Å³", "methods_and_checks": ["Plane-wave PAW DFT, from supercells' stresses, with each method on its own lattice. Against measurements, and as a share of their mean size, HSE06 missed the volumes of 12 dopants in Si, Ge, GaAs and diamond by 20% on average, the pressure shifts of 16 levels in Si, Ge, GaAs and InP by 19%, and the traceless dipoles of 6 defects in Si and diamond by 26%, with every clear sign right. Most of those levels' shifts are largely the band's own. No other host was checked, and so no oxide or nitride."], "members": [{"member": "Ag on a site of Mg", "HSE06": 16.0, "DD-r²SCAN": 15.7, "r²SCAN": 16.0}, {"member": "Al on a site of Mg", "HSE06": 6.9, "DD-r²SCAN": 7.0, "r²SCAN": 6.6}, {"member": "Au on a site of Mg", "HSE06": 17.8, "DD-r²SCAN": 17.5, "r²SCAN": 17.8}, {"member": "B on a site of Mg", "HSE06": 13.8, "DD-r²SCAN": 13.3, "r²SCAN": 13.1}, {"member": "Cd on a site of Mg", "HSE06": 18.7, "DD-r²SCAN": 18.5, "r²SCAN": 18.5}, {"member": "Co on a site of Mg", "HSE06": 6.6, "r²SCAN": 6.7, "HSEsol": 6.1}, {"member": "Cr on a site of Mg", "HSE06": 9.3, "DD-r²SCAN": 9.6, "r²SCAN": 9.0}, {"member": "Cu on a site of Mg", "HSE06": 9.0, "DD-r²SCAN": 8.6, "r²SCAN": 8.9}, {"member": "Fe on a site of Mg", "HSE06": 10.8, "DD-r²SCAN": 10.9, "r²SCAN": 10.5}, {"member": "Ga on a site of Mg", "HSE06": 9.7, "DD-r²SCAN": 9.6, "r²SCAN": 9.4}, {"member": "Hf on a site of Mg", "HSE06": 18.9, "DD-r²SCAN": 19.1, "r²SCAN": 18.5}, {"member": "Hg on a site of Mg", "HSE06": 21.1, "DD-r²SCAN": 20.7, "r²SCAN": 21.0}, {"member": "Li on a site of Mg", "HSE06": 11.9, "DD-r²SCAN": 13.1, "HSEsol": 11.4}, {"member": "Mn on a site of Mg", "HSE06": 10.9, "DD-r²SCAN": 11.0, "r²SCAN": 10.6}, {"member": "Nb on a site of Mg", "HSE06": 16.9, "DD-r²SCAN": 17.4, "r²SCAN": 16.9}, {"member": "Ni on a site of Mg", "HSE06": 8.4, "DD-r²SCAN": 8.5, "r²SCAN": 8.1}, {"member": "Os on a site of Mg", "HSE06": 12.6, "DD-r²SCAN": 13.0, "r²SCAN": 12.6}, {"member": "Pb on a site of Mg", "HSE06": 25.9, "DD-r²SCAN": 25.6, "r²SCAN": 25.9}, {"member": "Pd on a site of Mg", "HSE06": 13.7, "DD-r²SCAN": 13.7, "r²SCAN": 13.8}, {"member": "Pt on a site of Mg", "HSE06": 15.3, "DD-r²SCAN": 15.3, "r²SCAN": 15.4}, {"member": "Re on a site of Mg", "HSE06": 13.8, "DD-r²SCAN": 14.2, "r²SCAN": 13.7}, {"member": "Rh on a site of Mg", "HSE06": 11.0, "DD-r²SCAN": 11.1, "r²SCAN": 11.0}, {"member": "Sc on a site of Mg", "HSE06": 14.8, "DD-r²SCAN": 15.0, "r²SCAN": 14.5}, {"member": "Tc on a site of Mg", "HSE06": 13.2, "DD-r²SCAN": 13.6, "r²SCAN": 13.1}, {"member": "Ti on a site of Mg", "HSE06": 12.4, "DD-r²SCAN": 12.7, "r²SCAN": 12.1}, {"member": "Y on a site of Mg", "HSE06": 22.9, "DD-r²SCAN": 23.1, "r²SCAN": 22.8}, {"member": "Zn on a site of Mg", "HSE06": 11.5, "DD-r²SCAN": 11.3, "r²SCAN": 10.8}, {"member": "Zr on a site of Mg", "HSE06": 19.6, "DD-r²SCAN": 20.0, "r²SCAN": 19.6}, {"member": "vanadium on a site of Mg", "HSE06": 10.6, "DD-r²SCAN": 11.0, "r²SCAN": 10.3}], "agreement": {"margin": 0.7, "all methods": {"on_each_member's_sign": {"agree": 29, "disagree": 0}, "on_each_pair's_order": {"agree": 364, "disagree": 0, "too_close_to_tell": 42}}, "DD-r²SCAN against HSE06": {"on_each_member's_sign": {"agree": 28, "disagree": 0}, "on_each_pair's_order": {"agree": 340, "disagree": 0, "too_close_to_tell": 38}, "mean_difference": 0.0964, "mean_absolute_difference_as_percent_of_the_mean_size": 2.0, "mean_absolute_difference_in_changes_between_members_as_percent_of_their_mean_size": 7.6}, "r²SCAN against HSE06": {"on_each_member's_sign": {"agree": 28, "disagree": 0}, "on_each_pair's_order": {"agree": 347, "disagree": 0, "too_close_to_tell": 31}, "mean_difference": -0.175, "mean_absolute_difference_as_percent_of_the_mean_size": 1.4, "mean_absolute_difference_in_changes_between_members_as_percent_of_their_mean_size": 4.2}, "HSEsol against HSE06": {"on_each_member's_sign": {"agree": 2, "disagree": 0}, "on_each_pair's_order": {"agree": 1, "disagree": 0}, "mean_difference": -0.5, "mean_absolute_difference_as_percent_of_the_mean_size": 5.4, "mean_absolute_difference_in_changes_between_members_as_percent_of_their_mean_size": 0.0}}}]}